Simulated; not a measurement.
{"formula": "Ti6AlP2", "space_group": "P-62m", "property": "plasma frequency and Fermi velocity", "method": {"name": "r²SCAN", "program": "The DFT code and BoltzTraP2 26.3.1", "known_error": "In our tests on 28 metals, its plasma frequencies missed the measured ones by 13% in the median and were mostly too high, most of all in the magnets Fe and FeSn, at 1.7 and 2.6 times the measured."}, "notes": ["BoltzTraP2 interpolated the bands from 140 irreducible k-points. The sums over the Fermi surface are at 300 K, without spin–orbit coupling. The plasma frequency is Drude's, unscreened. All electrons are taken to have one mean free path λ, which isn't calculated. Correlations that make electrons heavier are left out."], "values": {"plasma_frequency_eV": 2.28, "rms_fermi_velocity_1e5_m_per_s": 2.91, "resistivity_times_mean_free_path_1e-16_ohm_m2": 28.1, "lowest_plasma_frequency_eV": 1.83, "highest_plasma_frequency_eV": 2.99, "resistivity_times_mean_free_path_along_best_axis_1e-16_ohm_m2": 16.5, "resistivity_times_mean_free_path_along_worst_axis_1e-16_ohm_m2": 43.3}, "structure": {"cell": {"a": 6.736, "c": 3.548}, "sites": [["Ti", "3f", 0.4151, 0, 0], ["Ti", "3g", 0.7365, 0, 0.5], ["Al", "1a", 0, 0, 0], ["P", "2d", "1/3", "2/3", 0.5]], "relaxed_in": "r²SCAN", "starting_structure": "a guess, made by putting other elements into a known structure and scaling its cell"}, "ground_state": {"method": "r²SCAN", "program": "dft", "energy_above_hull_meV_per_atom": 89, "magnetic_order": "none"}, "notes_on_the_results": {"notes": ["The plasma frequency is 1.83 eV in the ab plane and 2.99 along c, with a root mean square of 2.28. On their own k-mesh, these sums have 0.36 states per eV and atom at the Fermi level.", "The resistivity times λ is 43.3 × 10⁻¹⁶ Ω m² in the ab plane and 16.5 along c, with a harmonic mean of 28.1."]}, "run_times": {"this_property": ["r²SCAN single point with band energies, 2 runs (9 atoms, 396 k-points): 17 s (bands at 56 k-points) and 21 s (bands at 140 k-points) on 4 vCPUs (AMD EPYC).", "r²SCAN single point with band energies (9 atoms, 396 k-points, bands at 320 k-points): 16 s on 16 vCPUs (AMD EPYC).", "BoltzTraP2, band interpolation and Boltzmann transport, 2 runs (9 atoms, 8 bands): 3 s (56 irreducible k-points) and 3 s (140 irreducible k-points) on 4 vCPUs (AMD EPYC).", "Together these used 7.2 vCPU-minutes."]}}